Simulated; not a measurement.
{"title": "Ordered monolayers of R–OH (R = phenyl) on bare β-Ga₂O₃(010)", "method": "Plane-wave PAW DFT in VASP 6.6.1, at 0 K with no vibrations. rev-vdW-DF2 relaxed the structures, and r²SCAN+rVV10, optB88-vdW and BEEF-vdW are single points on those. The three vdW-DFs use VASP's recommended PAW datasets at 500 eV, and r²SCAN+rVV10 harder ones at 600 eV. The single points have real-space projectors, a dipole correction and on a metal a finer mesh of k-points than the relaxations. Smearing is Gaussian, of 0.15 eV on a metal and otherwise 0.03, and energies are extrapolated to none. At each density, rigid molecules with extended chains were packed from random starts, the learned potential PET-MAD-S with D3 relaxed and varied the best of those, and DFT relaxed the lowest few. The free molecule is the lowest of up to four conformers, with its chain extended. A second search on the potential began from the lowest arrangements of the heads and their protons that it had found with ethyl tails.", "known_errors": "This kind of calculation missed our marks against measured monolayers, each of which was compared at its measured density, or else at the one with the lowest energy per molecule. For 33 layers the change of work function was off by 0.5 to 0.6 eV (69 to 87%, by the functional), mostly too negative, which is about as poor as guessing one value. Only 8 of those were measured from a clean face, and there rev-vdW-DF2 was off by 0.4 eV (56%). The tilts of 22 were off by 23° (109%), mostly too large. The thicknesses of 13 were off by 18%, and the densities of 18 by 19%, both mostly too small. The energies are unchecked. A second, harder search of 55 random layers found a packing over 0.1 eV lower for 3 of them, by up to 0.3 eV (16%). It moved their changes of work function, which depend strongly on the packing, by about 0.14 eV (12%) on average, and by up to 1.6 eV. Finer k-points moved 16 layers' energies by at most 0.02 eV (0.3% on average). The layer is a perfect crystal with at most three molecules in its cell, on a flat face. So small a cell can space the heads unevenly, which overstates a layer's crowding. A real layer has disordered chains, domains and pinholes, and may rebuild the face, as thiolates do on Cu, Ag and Au by binding adatoms. The search started from the stated form of the head, with acidic protons free to move, so another form may be lower. No barrier to forming the layer, or to its falling apart, was calculated. The energies leave out the entropy that a gas loses on binding, and any solvent, so they don't by themselves say which density forms. ", "face": {"name": "bare β-Ga₂O₃(010)", "made": "The slab was cut from the bulk crystal, with 6 planes, of which the lowest 2 are held. Its back is bare and relaxed. It keeps the lattice constants of r²SCAN+rVV10, and was relaxed again in each layer's own cell.", "known_error": "The values are for the face as it was prepared, unless a doubt says otherwise. "}, "molecule": {"formula": "C₆H₆O", "smiles": "Oc1ccccc1", "R": "phenyl"}, "equation": "R–OH → RO* + H*", "notation": "* marks what is on the face, and a negative energy is downhill from the clean face and the gas. The H* is on one of the face's anions. A tilt is from the face's normal, and the thickness runs from the clean face's highest atom to each molecule's highest, both other than H, and is averaged over the cell's molecules. The change of work function is that of the vacuum level over the face, against that under the slab. It leaves out band bending.", "layers": [{"molecules_per_nm²": 4.37, "area_per_molecule_Å²": 22.9, "molecules_in_the_cell": 3, "k_points": "2×3", "energy_per_area_in_rev-vdW-DF2_eV_per_nm²": -9.0, "tilt_of_each_tail_degrees": [18, 16, 23], "thickness_Å": 5.0, "each_molecule's_bonds_to_the_face_Å": ["O–Ga 1.92", "O–Ga 1.91", "O–Ga 1.95, O–Ga 1.97"], "packings_relaxed_with_the_potential": 388, "DFT's_other_packings_above_it_eV_per_molecule": [0.02, 0.16, 0.28]}, {"molecules_per_nm²": 2.91, "area_per_molecule_Å²": 34.4, "molecules_in_the_cell": 2, "k_points": "2×3", "energy_of_the_equation_per_molecule_eV": {"BEEF-vdW": -1.77}, "energy_per_area_in_rev-vdW-DF2_eV_per_nm²": -6.5, "tilt_of_each_tail_degrees": [57, 49], "thickness_Å": 3.9, "each_molecule's_bonds_to_the_face_Å": ["O–Ga 1.86", "O–Ga 1.93, C–Ga 2.19"], "packings_relaxed_with_the_potential": 339, "DFT's_other_packings_above_it_eV_per_molecule": [0.04, 0.07]}, {"molecules_per_nm²": 1.46, "area_per_molecule_Å²": 68.7, "molecules_in_the_cell": 1, "k_points": "2×3", "energy_per_area_in_rev-vdW-DF2_eV_per_nm²": -3.8, "tilt_of_each_tail_degrees": [43], "thickness_Å": 4.3, "each_molecule's_bonds_to_the_face_Å": ["O–Ga 1.84"], "packings_relaxed_with_the_potential": 153, "DFT's_other_packings_above_it_eV_per_molecule": [0.03, 0.14, 0.15], "notes_on_the_results": {"doubts": ["One of the face's O has moved by 2.1 Å under the layer, and the values include that change of the face."]}}], "between_the_densities": {"molecules_per_nm²_with_the_lowest_energy_per_molecule": {"rev-vdW-DF2": 1.46, "r²SCAN+rVV10": 1.46, "optB88-vdW": 1.46, "BEEF-vdW": 1.46}, "one_density_is_within_0.05_eV_of_the_lowest_in_every_method": true, "energy_of_each_added_molecule_eV": {"from 2.91 to 4.37 per nm²": {"rev-vdW-DF2": -1.7, "optB88-vdW": -2.0}}, "note": "An added molecule's energy is a small difference between two layers, which magnifies their errors several times."}, "structure_of_one_layer": {"molecules_per_nm²": 4.37, "cell_Å": [[2.884, 11.854, 0.0], [-5.797, 0.0, 0.0], [0.0, 0.0, 36.0]], "atoms_Å": ["Ga -2.88 7.38 1.37 held", "Ga -0.05 4.48 1.37 held", "Ga 1.46 10.06 1.40 held", "Ga -4.38 1.80 1.40 held", "O -1.26 7.88 1.00 held", "O -1.66 3.98 1.00 held", "O 1.37 8.22 1.04 held", "O -4.30 3.64 1.04 held", "O -4.34 0.07 1.01 held", "O 1.42 11.79 1.01 held", "Ga -1.46 0.98 2.49 held", "Ga -1.47 10.88 2.49 held", "Ga -2.79 4.06 2.47 held", "Ga -0.13 7.80 2.47 held", "O 0.07 2.01 2.72 held", "O -2.99 9.85 2.72 held", "O -2.98 2.07 2.68 held", "O 0.05 9.79 2.68 held", "O 0.10 5.85 2.57 held", "O -3.03 6.01 2.57 held", "Ga -2.92 6.95 4.20", "Ga -0.00 4.91 4.21", "Ga 1.55 9.96 4.27", "Ga -4.49 1.90 4.28", "O -1.30 7.81 4.10", "O -1.63 4.05 4.10", "O 1.31 7.99 4.14", "O -4.24 3.87 4.15", "O -4.32 -0.02 4.15", "O -1.50 0.02 4.15", "Ga -1.50 1.01 5.71", "Ga -1.45 10.85 5.71", "Ga -2.80 4.02 5.64", "Ga -0.12 7.84 5.64", "O 0.10 1.92 5.80", "O -3.05 9.94 5.80", "O -3.05 2.06 5.72", "O 0.11 9.81 5.72", "O 0.05 5.94 5.72", "O -2.99 5.92 5.71", "Ga -2.96 6.90 7.28", "Ga 0.02 5.01 7.33", "Ga 1.58 9.91 7.36", "Ga -4.54 1.94 7.35", "O -1.39 7.83 7.16", "O -1.55 4.05 7.17", "O 1.34 7.97 7.20", "O -4.29 3.89 7.24", "O -1.41 11.86 7.31", "O -1.54 -0.01 7.31", "Ga -1.78 1.01 8.82", "Ga -1.17 10.82 8.81", "Ga -2.67 4.02 8.67", "Ga -0.32 7.79 8.71", "O -0.09 1.77 8.95", "O -2.89 10.11 8.94", "O -3.16 2.20 8.68", "O 0.20 9.60 8.72", "O 0.20 6.02 8.88", "O -3.13 5.86 8.85", "O -1.69 8.08 10.02", "C -1.80 7.59 11.28", "C -2.97 7.87 12.00", "C -3.09 7.46 13.33", "C -2.05 6.77 13.96", "C -0.90 6.47 13.23", "C -0.77 6.88 11.90", "H -3.78 8.44 11.53", "H -4.01 7.69 13.88", "H -2.15 6.44 14.99", "H -0.08 5.91 13.70", "H 0.14 6.63 11.34", "O 4.40 3.77 10.07", "C 4.05 3.60 11.37", "C 2.78 3.96 11.86", "C 2.46 3.75 13.20", "C 3.39 3.18 14.07", "C 4.65 2.83 13.59", "C 4.98 3.04 12.25", "H 2.05 4.44 11.19", "H 1.48 4.05 13.56", "H 3.13 3.01 15.12", "H 5.39 2.38 14.26", "H 5.97 2.78 11.88", "O -0.05 11.87 10.05", "C 0.28 11.36 11.30", "C 1.53 11.62 11.86", "C 1.81 11.18 13.16", "C 0.86 10.45 13.87", "C -0.38 10.16 13.29", "C -0.67 10.62 12.01", "H 2.28 12.20 11.30", "H 2.78 11.41 13.60", "H 1.09 10.10 14.88", "H -1.12 9.56 13.82", "H -1.65 10.41 11.56", "H -0.26 2.62 9.46", "H -2.73 9.25 9.46", "H -4.20 5.94 9.02"]}, "run_times": ["rev-vdW-DF2 relaxation of a molecule in VASP, with the learned potential PET-MAD-S choosing the steps (13 atoms): 161 s on 32 vCPUs (AMD EPYC).", "single points of a molecule in VASP, in rev-vdW-DF2, optB88-vdW, BEEF-vdW (13 atoms): 359 s on 32 vCPUs (AMD EPYC).", "single points of a molecule in VASP, in r²SCAN+rVV10 (13 atoms): 249 s on 32 vCPUs (AMD EPYC).", "search over packings with the learned potential PET-MAD-S and D3, 12 runs (78 to 99 atoms): 430 to 1,241 s each on 32 vCPUs (AMD EPYC, Intel Xeon).", "rev-vdW-DF2 relaxation in VASP, with the learned potential PET-MAD-S choosing the steps, 15 runs (60 to 99 atoms): 489 to 1,122 s each on 32 vCPUs (AMD EPYC, Intel Xeon).", "single points in VASP, in rev-vdW-DF2, optB88-vdW, BEEF-vdW, 4 runs (60 to 99 atoms): 710 to 1,348 s each on 32 vCPUs (AMD EPYC, Intel Xeon).", "single points in VASP, in r²SCAN+rVV10, 4 runs (60 to 99 atoms): 2,019 to 3,467 s each on 32 vCPUs (AMD EPYC, Intel Xeon).", "single points in VASP, in rev-vdW-DF2, with spin, 3 runs (73 to 99 atoms): 463 to 740 s each on 32 vCPUs (AMD EPYC, Intel Xeon).", "search over packings with the learned potential PET-MAD-S and D3, 7 runs (69 to 73 atoms): 211 to 305 s each on 16 vCPUs (AMD EPYC, Intel Xeon)."]}